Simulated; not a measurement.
{"film": "amorphous In–Ga–Zn oxide (In:Ga:Zn = 5:1:3)", "defect": "one F in place of an O", "series": "F atoms in place of O in amorphous In–Ga–Zn oxide (In:Ga:Zn = 5:1:3), from site to site", "method": "Plane-wave PAW DFT in our DFT code, at the one k-point (¼, ¼, ¼) and at the film's own fixed lattice. r²SCAN found the structures, with the middle of a smooth cutoff at 330 eV in the searches and then at 540 eV. HSE06, DD-PBE0 and HISS are single points at those structures, at 510 eV. DD-PBE0 has 1/ε∞ = 0.255 of exact exchange, by the film's calculated ε∞, and HISS is a double range-separated hybrid. An even number of electrons was relaxed without spin, and then tested for a lower magnetic state in r²SCAN, but not in the hybrids. \"HSE06, relaxed\" is no single point, but has each structure converged again in HSE06. At each charge DFT relaxed starting structures about the site. Where a first round of those gave a form of the wanted sort, with an even number of electrons, a learned potential proposed more. The lowest form of that sort was taken, which needn't be the lowest in the cell. Where hops were searched, it then settled, step by step, into any lower minimum that it reaches with its charge kept, either over less than 0.2 eV or, if that minimum is no hop away, by a way no higher than its lowest hop. The film wasn't annealed about it. At +1 it's the ion F⁻ at the chosen O's site, or within 2.5 Å of it. At −1, r²SCAN searched for a form that traps two further electrons on metals, of which one lies within 4.2 Å of that site or of the ion. Where there is none, or the level (+1/−1) lies over the conduction edge, it's a shallow donor as far as this search shows, and any such trap is at most metastable. Its starts had the ion at or beside its site, so that form and level are for an ion that has had no time to diffuse away. Parting into a neutral vacancy and a distant ion is often lower, and is estimated apart, where both were calculated. That adds the vacancy's formation energy to that of the added ion that is its cell's lowest in r²SCAN, with no interaction or barrier. Charge 0 wasn't searched, since all three traps of one electron that we tested gave it to the band in a larger cell. A hop moves the defect by over 1.5 Å, or changes which anions are bonded to each other. It keeps its charge all the way, and in r²SCAN has a barrier back of at least 0.15 eV. Ways on which the charge leaves for a band weren't aimed at, and don't count. A move of under 2.5 Å counts only if the ion both loses a metal and gains one. Changing places with an O was hardly searched. A hop may only cross the void that it's in, and leaving that can take several times as much, so the lowest doesn't show how mobile it is. Its hops were aimed at places between the film's atoms. Most leave its own site vacant, though an O may move in. Those by way of a second vacancy, which may be far lower, weren't searched. A hop's barrier is r²SCAN's highest saddle over the start, with no zero-point energy or correction for images. Where it has several, those within 0.1 eV of that one were tested too, and some lower ones, as where its prefactor is large. Its rate adds the waiting time over any of them that lengthens the wait by a quarter or more in some method. An untested one may still be the slowest. A rate is along that one way, and counts no time in any minimum but the start. A hop's end may fall further. A single hop may be undone, so these aren't the activation energies of diffusion. Climbing-image nudged elastic bands (NEBs) ran towards the likeliest neighbouring minima. A saddle was sought at each hump, and any that converged was relaxed down both sides, until saddles, or NEBs with no hump, joined the two ends, or a few rounds had run. The lowest hops found are given, with each sort of end in turn. Rates are from harmonic transition-state theory with quantum modes and no thermal expansion, times Skodje and Truhlar's tunnelling factor for a parabolic barrier. A prefactor is one saddle's rate divided by exp(−barrier/kT), so it includes the zero-point energy, which the barrier leaves out. Every method's rate has r²SCAN's prefactor, in which any other mode within 15 cm⁻¹ of zero counts as 15. The modes are the whole cell's, at the lower cutoff. Structures and charges are r²SCAN's. A way that was still unjoined after a few rounds of NEBs was dropped, unless those put it under every joined hop, in which case more were run. In, Ga and Zn count as bonded to O, F or N within 2.65, 2.35 and 2.5 Å, and to Cl within 0.35 more. Two anions are bonded within 2.1 Å, or 2.3 with Cl. A metal's count of O leaves out an added O₂. Its bond to O is broken or made if it passes that length by 0.15 Å on both sides.", "film's_making": "The film is modelled by 6 cubic, periodic and stoichiometric cells of 168 atoms, with no surface and no hydrogen of their own. A learned potential cooled each from a melt, at 10 K/ps from 1,900 to 700 K, at no pressure. 2 more of this film's cells were dropped for beginning to crystallise. r²SCAN relaxed the cells to zero pressure, though a cube keeps a shear stress of about 1 GPa, and aged them: it put a vacancy (neutral, and +2) or a proton at each O, or a hydride beside each metal atom, relaxed, undid that and relaxed again, and kept any form that was over 0.04 eV lower with no O–O or metal–metal bond. A wider search can still find lower ones. A sputtered or ALD film isn't made so, and its structure may differ.", "known_errors": "At 14 sites of seven such defects in two compositions, r²SCAN's search was repeated with about twice the starts and paths. Two, of F and Cl in an O's place, found lower starts and hadn't ended. Of the others' 14 lowest barriers, eight stayed within 0.05 eV, and six fell, by 3 to 23%, so a lower hop is often missed. Converged again in cells four times as large, in r²SCAN at the lower cutoff, 13 barriers moved by 0.06 eV (root mean square; 4% of their mean), and one of them by about 20%. Another, which moves 26 atoms, didn't converge there. At the same structures, 94 r²SCAN barriers, none of them O₂'s, differed in VASP by 0.05 eV (root mean square; 4% of their mean), and the oxide ion's by 9%. Against the RPA at the same structures, 131 barriers of F, Cl, N₂ and the oxide ion differed by 8% in r²SCAN, 4% in HSE06, 5% in DD-PBE0 and 14% in HISS (root mean squares, over their mean of 1.3 eV). These defects' prefactors weren't tested, and nor was the harmonic approximation.", "lab_check": "We know of no measured barrier or rate that is surely this defect's, so these values are unchecked.", "cell": {"atoms": "In40 Ga8 Zn24 O96", "side_Å": 12.97, "film's_density_g/cm³": 6.31}, "site": "cell 5, site 89 (In2Zn2), an O that was chosen at random, apart from its cell's others", "charges": [{"charge": "+1", "start": {"it_is": "a fluoride ion", "its_anions": [{"atom": "F", "its_metals_(and_how_many_O_each_has)": "Zn at 2.01 Å (3 O), Zn at 2.24 Å (4 O), In at 2.33 Å (4 O), In at 2.43 Å (5 O)", "Bader_charge_e": -0.81}]}, "search": "18 relaxations at neighbouring places, 17 NEBs and 16 saddles, some of which may be the same", "hops": [{"hop": "F moves to another place", "its_move_Å": 2.39, "its_metals": {"kept": "InZn", "lost": "InZn", "gained": "In"}, "from_its_site_at_the_start_and_the_end_Å": [0.1, 2.4], "an_O_ends_within_1_Å_of_where_it_was": true, "saddles_on_the_way": 1, "film's_change": {"furthest_move": "O by 2.43 Å", "move_over_0.5_Å": "3 O and 1 F", "bonds_broken": "2 In–O and 1 Zn–O", "bonds_made": "3 In–O and 2 Zn–O"}, "saddle": {"its_unstable_mode_moves_most": "F", "its_anions": [{"atom": "F", "its_metals_(and_how_many_O_each_has)": "Zn at 1.94 Å (3 O), In at 2.18 Å (5 O)", "Bader_charge_e": -0.8}], "atoms_within_3.5_Å_of_the_moving_F_xyz": "F 0.00 0.00 0.00; Zn -0.44 0.75 -1.73; In -0.89 -1.54 1.25; O 2.34 0.69 1.13; Ga 2.49 0.86 -0.69; O 1.25 1.69 -1.79; O -0.37 -2.69 -0.51; O -2.44 0.06 1.37; O 1.21 -2.01 1.61; In 1.68 -2.41 -0.49; O -2.17 1.51 -1.46; In 1.11 2.14 2.02; O 2.81 -0.85 -1.30; Ga -3.28 0.67 -0.19", "imaginary_wavenumber_cm⁻¹": 72}, "end": {"it_is": "a fluoride ion", "its_anions": [{"atom": "F", "its_metals_(and_how_many_O_each_has)": "In at 2.19 Å (5 O), In at 2.23 Å (5 O), Zn at 2.30 Å (4 O)", "Bader_charge_e": -0.81}]}, "end_over_the_start_eV": {"r²SCAN": -0.66, "HSE06": -0.5, "DD-PBE0": -0.5, "HISS": -0.36, "HSE06, relaxed": -0.54}, "barrier_eV": {"r²SCAN": 0.45, "HSE06": 0.6, "DD-PBE0": 0.6, "HISS": 0.7, "HSE06, relaxed": 0.6}, "barrier's_range_across_methods": {"eV": 0.25, "percent_of_their_mean": 43}, "zero-point_change_eV": -0.03, "rates": {"100 °C": {"prefactor_THz": 20.0, "log10_of_the_rate_per_second": {"r²SCAN": 7.2, "HSE06": 5.2, "DD-PBE0": 5.2, "HISS": 3.8, "HSE06, relaxed": 5.2}, "range_in_decades": 3.4}, "250 °C": {"prefactor_THz": 18.0, "log10_of_the_rate_per_second": {"r²SCAN": 8.9, "HSE06": 7.5, "DD-PBE0": 7.5, "HISS": 6.5, "HSE06, relaxed": 7.5}, "range_in_decades": 2.4}, "400 °C": {"prefactor_THz": 18.0, "log10_of_the_rate_per_second": {"r²SCAN": 9.9, "HSE06": 8.8, "DD-PBE0": 8.8, "HISS": 8.0, "HSE06, relaxed": 8.8}, "range_in_decades": 1.9}}}], "barriers_of_the_other_hops_that_were_found,_in_r²SCAN_at_the_lower_cutoff_eV": [0.7], "notes": ["r²SCAN's search also met a minimum 1.11 eV under the start, with the defect 3.9 Å away and 3 of the atoms moved by over 0.5 Å."]}], "note_on_the_runs": "A run of rough relaxations has up to four, with the time of all and the steps of the longest.", "run_times": ["rough r²SCAN relaxations of a search, in our DFT code, 5 runs (168 atoms): 619 to 1,148 s each on 4 vCPUs (AMD EPYC, Intel Xeon).", "rough r²SCAN bands, with their saddles and descents, in our DFT code, 17 runs (168 atoms): 254 to 7,165 s each on 4 vCPUs (AMD EPYC, AMD EPYC 9755, Intel Xeon).", "r²SCAN saddle search and single point, in our DFT code (168 atoms): 410 s on 8 vCPUs (AMD EPYC 9755).", "single points in HSE06, DD-PBE0, HISS, with the search for lower states, in our DFT code, 2 runs (168 atoms): 40 to 51 s each on one H100.", "HSE06 saddle search and single point, in our DFT code (168 atoms): 33 s on one H100.", "r²SCAN relaxation and single point, in our DFT code (168 atoms): 314 s on 8 vCPUs (AMD EPYC 9755).", "HSE06 relaxation and single point, in our DFT code (168 atoms): 32 s on one H100.", "the whole cell's rough r²SCAN force constants, by finite differences, in our DFT code, 2 runs (168 atoms): 195 to 196 s each on one H100."]}